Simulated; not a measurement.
{"material": "F-43m ZnSe(110) on Fm-3m CeO₂(110)", "family": "junctions of semiconductors and insulators", "design": {"substrate": "CeO2", "film": "ZnSe", "fit": 1}, "method": "One abrupt interface between two stoichiometric slabs in vacuum, at 0 K, with the film strained to the substrate. Each crystal was relaxed beforehand in r²SCAN+rVV10 in VASP. The learned potential PET-MAD ranked its faces and endings, and with D3 chose the arrangement, and but for a ferromagnet set the film's thinning and inner displacements and each slab's far face, which DFT holds as they are. r²SCAN+rVV10 in our DFT code (PAW, 480 eV, dipole correction) relaxed up to 6 Å on each side of the interface, and the same atoms of each slab alone, for up to three pairs of endings. The values are those of the pair with the highest work of separation less what its two cuts cost in the potential. Band edges are those of the unstrained bulk crystals in HSE06, plus any spin–orbit shift from r²SCAN in VASP, lined up by the atoms' potentials in each slab's middle, and followed to the interface along any field there.", "check_against_measurements": {"summary": "The valence offsets were compared with published measurements on 103 pairs, whatever face was measured, and the conduction offsets on 40, many of them derived from measured gaps. They were 0.91 and 0.93 eV off (root mean square). Half of the valence offsets were within 0.38 eV, but 19 missed by over 1 eV, and the worst by 3.9 eV. Sorted afterwards, those with a face that is said to be made neutral by a partly filled plane, or with a warning of a field, did no better than predicting no change, and those with a gap of over 6 eV were about 1.2 eV off. The work and the dipole are unchecked. About a fifth of the library was added after this comparison: most of its magnets, ordered alloys and semimetals, every crystal of over 24 atoms, and those with Pr, Nd or a noble gas.", "properties": {"valence offset": {"bar": "missed, with a mean error in a change of 0.92 eV, against a bar of 0.35 and 1.76 for predicting no change", "least_change_taken_as_resolved": "0.95 eV"}, "conduction offset": {"bar": "missed, with a mean error in a change of 0.70 eV, against a bar of 0.35 and 1.42 for predicting no change", "least_change_taken_as_resolved": "0.95 eV"}}}, "known_limit": "Our DFT code often warns that a k-mesh, which is shifted off Γ, lacks the crystal's symmetry. For 107 bulk crystals with that warning, the HSE06 gaps were within 0.1 eV of VASP's. Its effect on the slabs is untested.", "warnings": ["Nothing tests whether the two crystals would react, or whether this interface could be grown. Other faces, endings or oxygen contents can give very different values."], "substrate": {"formula": "CeO2", "space_group": "Fm-3m", "lattice_lengths_A": [5.422, 5.422, 5.422], "face": "(110)", "cells_in_the_ending": 1, "outer_planes_before_relaxing": "CeO₂, CeO₂ at 1.9 Å", "hse06_gap_eV": 3.48, "spin_orbit_coupling_included": true, "bare_ionisation_energy_eV": 6.04, "bare_electron_affinity_eV": 2.57}, "film": {"formula": "ZnSe", "space_group": "F-43m", "lattice_lengths_A": [5.645, 5.645, 5.645], "face": "(110)", "cells_in_the_ending": 1, "outer_planes_before_relaxing": "ZnSe, ZnSe at 2.0 Å", "hse06_gap_eV": 2.34, "spin_orbit_coupling_included": true, "bare_ionisation_energy_eV": 6.15, "bare_electron_affinity_eV": 3.81}, "fit": "1 cell of ZnSe(110) on 1 of CeO₂(110), with [1-10] along [1-10], in 20.8 Å² and 50 atoms; the film is strained by −3.9% and −3.9% in the plane and +3.2% along its normal", "values": {"valence_offset_eV": 2.26, "conduction_offset_eV": 1.13, "work_of_separation_J_per_m2": 1.11, "shortest_distance_across_A": 1.96, "interface_dipole_eV": 2.37, "alignment": "staggered (type II), with the lower conduction edge in CeO₂ and the higher valence edge in ZnSe"}, "standard_errors": {}, "definitions": {"valence_offset_eV": "The film's valence edge less the substrate's.", "conduction_offset_eV": "The film's conduction edge less the substrate's.", "work_of_separation_J_per_m2": "The energy to part the interface into two relaxed slabs, with the film still strained.", "shortest_distance_across_A": "The shortest distance between an atom of the substrate and one of the film.", "interface_dipole_eV": "How far joining raises the film's levels against the substrate's, from where a common vacuum level puts them."}, "search": ["the learned potential PET-MAD, with D3's dispersion, relaxed 32 placings, and has a work of separation of 1.25 J/m² for this one", "CeO₂ ends, before relaxing and in one cell of its face, in CeO₂, CeO₂ at 1.9 Å", "ZnSe ends, before relaxing and in one cell of its face, in ZnSe, ZnSe at 2.0 Å"], "other_endings": [], "bonding": "shortest distance across 1.96 Å (Zn–O, the film's atom first); contacts within 1.17 times their covalent radii and 0.7 Å of both atoms' shortest: Zn–O 4.8 per nm² at 1.96 Å, Se–Ce 4.8 per nm² at 2.97 Å", "structure": {"cell_A": [[3.834, 0.0, 0.0], [0.0, 5.422, 0.0], [0.0, 0.0, 51.2]], "symbols": "Ce O O Ce O O Ce O O Ce O O Ce O O Ce O O Ce O O Ce O O Ce O O Ce O O Zn Se Zn Se Zn Se Zn Se Zn Se Zn Se Zn Se Zn Se Zn Se Zn Se", "substrate_atoms": 30, "positions_from_the_learned_potential_A": [[1.92, 2.71, 6.67], [3.83, 3.99, 6.54], [0.0, 1.42, 6.54], [0.0, 5.42, 8.3], [1.92, 1.36, 8.41], [1.92, 4.06, 8.41], [1.92, 2.71, 10.37], [3.83, 4.06, 10.33], [0.0, 1.35, 10.33], [3.83, 0.0, 12.24], [1.92, 1.36, 12.24], [1.92, 4.07, 12.24], [1.92, 2.71, 14.15], [3.83, 4.07, 14.15], [0.0, 1.36, 14.15], [0.0, 0.0, 16.07], [1.92, 1.36, 16.07], [1.92, 4.07, 16.07], [1.92, 2.71, 17.99], [0.0, 4.07, 17.99], [3.83, 1.36, 17.99], [0.0, 0.01, 19.87], [1.92, 1.36, 19.89], [1.92, 4.07, 19.93], [1.92, 2.7, 21.85], [3.83, 4.11, 21.91], [0.0, 1.39, 21.75], [0.01, 0.08, 23.65], [1.92, 1.31, 23.51], [1.91, 4.17, 24.07], [3.83, 0.13, 43.98], [1.92, 4.39, 44.66], [1.92, 3.28, 42.51], [0.0, 1.83, 42.35], [0.0, 0.52, 40.3], [1.92, 4.51, 40.37], [1.92, 3.25, 38.28], [0.0, 1.82, 38.28], [0.0, 0.54, 36.22], [1.92, 4.54, 36.22], [1.92, 3.25, 34.16], [0.0, 1.82, 34.16], [0.0, 0.54, 32.1], [1.92, 4.54, 32.1], [1.92, 3.28, 29.99], [0.0, 1.85, 30.1], [0.0, 0.53, 28.08], [1.92, 4.53, 27.93], [1.92, 3.2, 25.74], [0.0, 1.83, 26.07]], "relaxed_positions_A": [[1.92, 2.71, 6.67], [3.83, 3.99, 6.54], [0.0, 1.42, 6.54], [0.0, 5.42, 8.3], [1.92, 1.36, 8.41], [1.92, 4.06, 8.41], [1.92, 2.71, 10.37], [3.83, 4.06, 10.33], [0.0, 1.35, 10.33], [3.83, 0.0, 12.24], [1.92, 1.36, 12.24], [1.92, 4.07, 12.24], [1.92, 2.71, 14.15], [3.83, 4.07, 14.15], [0.0, 1.36, 14.15], [0.0, 0.0, 16.07], [1.92, 1.36, 16.07], [1.92, 4.07, 16.07], [1.92, 2.71, 17.99], [0.0, 4.07, 17.99], [3.83, 1.36, 17.99], [0.0, 0.01, 19.89], [1.92, 1.35, 19.89], [1.92, 4.07, 19.93], [1.92, 2.7, 21.86], [3.83, 4.1, 21.9], [0.0, 1.4, 21.75], [-0.0, 0.06, 23.65], [1.92, 1.25, 23.5], [1.92, 4.11, 24.03], [3.83, 0.12, 43.99], [1.92, 4.38, 44.66], [1.92, 3.27, 42.51], [0.0, 1.83, 42.35], [0.0, 0.52, 40.31], [1.92, 4.5, 40.37], [1.92, 3.25, 38.29], [0.0, 1.82, 38.29], [0.0, 0.54, 36.23], [1.92, 4.53, 36.23], [1.92, 3.25, 34.17], [0.0, 1.82, 34.17], [0.0, 0.54, 32.11], [1.92, 4.53, 32.11], [1.92, 3.29, 30.0], [0.0, 1.85, 30.08], [0.0, 0.54, 28.08], [1.92, 4.52, 27.91], [1.92, 3.21, 25.77], [0.0, 1.82, 26.03]], "largest_force_eV_per_A": 0.017}, "run_times": ["structure search with the learned potential PET-MAD and D3 (50 atoms): 132 s on 16 vCPUs (AMD EPYC).", "r²SCAN+rVV10 potentials and edges of a bulk crystal in our DFT code (3 atoms): 14 s on 16 vCPUs (AMD EPYC).", "HSE06 band edges of a bulk crystal in our DFT code (3 atoms): 74 s on 16 vCPUs (AMD EPYC).", "r²SCAN+rVV10 potentials and edges of a bulk crystal in our DFT code (2 atoms): 5 s on 16 vCPUs (Intel Xeon).", "HSE06 band edges of a bulk crystal in our DFT code (2 atoms): 6 s on 16 vCPUs (AMD EPYC).", "r²SCAN+rVV10 relaxation of a slab in our DFT code, 2 runs (30 to 50 atoms): 128 to 992 s each on 16 vCPUs (AMD EPYC, Intel Xeon).", "r²SCAN+rVV10 single point of a slab in our DFT code, 2 runs (30 to 50 atoms): 54 to 275 s each on 16 vCPUs (AMD EPYC).", "r²SCAN+rVV10 relaxation of a slab in our DFT code (20 atoms): 18 s on 16 vCPUs (AMD EPYC).", "r²SCAN+rVV10 single point of a slab in our DFT code (20 atoms): 12 s on 16 vCPUs (AMD EPYC)."]}